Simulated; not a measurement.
{"series": "Selective deposition: WOCl₄ [tetrachlorooxotungsten] on a layer of each inhibitor on bare W(110)", "what_changes": "the inhibitor", "about": "These values are gathered from the members' own records, and the series may have further members that aren't given here. A pair of members is compared in the methods that have both. The methods disagree on it if two put it in opposite orders, each by more than any stated margin, and it's otherwise too close to tell if one is within that margin. Signs are counted likewise. A percentage is null where the mean size is within the margin. Agreement between methods doesn't show that they're right.", "quantities": [{"quantity": "the whole precursor's adsorption energy on the full layer, in eV", "methods_and_checks": ["Plane-wave PAW DFT on slabs in the DFT code. Learned potentials proposed the structures, r²SCAN+rVV10 converged them, and any other method is a single point on those. Energies have no zero-point terms. Each member has the fastest of its searched reactions, by transition-state theory at 250 °C and 10 Pa, so the sort can change along the series. A product can fall back until its by-product leaves, or until a further step uses it up, which is assumed to take a second. An H atom that splits off an arriving molecule on a metal is assumed not to return. The layer is one packing in a small periodic cell, on an ideal slab, and a missing molecule repeats in every cell. A real layer has a range of gaps, and boundaries and dirt, and can spread aside to make room. A co-reactant can also change it, as by hydrolysing a silane's remaining ligands. So these numbers don't say whether a real film grows. No barrier in a layer has been checked against a measurement. Forty cases on layers were searched again, from another seed and with twice the effort. In r²SCAN+rVV10, 76 bound states moved by 0.06 eV on average (5% of the binding), and three were lower by 0.2 to 0.9 eV. 126 reactions' tops moved by 0.15 eV (13% of their mean distance from the gas's level): 12 were lower by 0.2 to 1.3 eV, and 14 higher by 0.2 to 1.0. So the fastest rate at 250 °C moved over a hundredfold on 17 of 75 faces. Both searches share their potentials and their rules for sites, and can miss the same path. These are calculated steps on ideal slabs, and no forecast of whether or where a film grows, even where the methods agree. A rule that we built on such steps called 22 of 50 published cases of selective deposition rightly (44%), where always saying “no selectivity” gets 25."], "members": [{"member": "BuSH [butanethiol]", "note": "It's held by a transfer of charge, with no bond, and so this depends on its coverage.", "r²SCAN+rVV10": -1.33, "rev-vdW-DF2": -1.17, "optB88-vdW": -1.45}, {"member": "SiMe₃(NMe₂) [(dimethylamino)trimethylsilane]", "r²SCAN+rVV10": -2.35, "rev-vdW-DF2": -1.81, "optB88-vdW": -1.94}, {"member": "aniline", "note": "It's held by a transfer of charge, with no bond, and so this depends on its coverage.", "r²SCAN+rVV10": -2.01, "rev-vdW-DF2": -1.64, "optB88-vdW": -1.89}], "agreement": {"margin": 0.1, "all methods": {"on_each_member's_sign": {"agree": 3, "disagree": 0}, "on_each_pair's_order": {"agree": 2, "disagree": 0, "too_close_to_tell": 1}}, "rev-vdW-DF2 against r²SCAN+rVV10": {"on_each_member's_sign": {"agree": 3, "disagree": 0}, "on_each_pair's_order": {"agree": 3, "disagree": 0}, "mean_difference": 0.357, "mean_absolute_difference_as_percent_of_the_mean_size": 18.8, "mean_absolute_difference_in_changes_between_members_as_percent_of_their_mean_size": 37.3}, "optB88-vdW against r²SCAN+rVV10": {"on_each_member's_sign": {"agree": 3, "disagree": 0}, "on_each_pair's_order": {"agree": 2, "disagree": 0, "too_close_to_tell": 1}, "mean_difference": 0.137, "mean_absolute_difference_as_percent_of_the_mean_size": 11.4, "mean_absolute_difference_in_changes_between_members_as_percent_of_their_mean_size": 52.0}}}, {"quantity": "the energy of the fastest reaction's top on the full layer, from the reactants, in eV", "methods_and_checks": ["Plane-wave PAW DFT on slabs in the DFT code. Learned potentials proposed the structures, r²SCAN+rVV10 converged them, and any other method is a single point on those. Energies have no zero-point terms. Each member has the fastest of its searched reactions, by transition-state theory at 250 °C and 10 Pa, so the sort can change along the series. A product can fall back until its by-product leaves, or until a further step uses it up, which is assumed to take a second. An H atom that splits off an arriving molecule on a metal is assumed not to return. The layer is one packing in a small periodic cell, on an ideal slab, and a missing molecule repeats in every cell. A real layer has a range of gaps, and boundaries and dirt, and can spread aside to make room. A co-reactant can also change it, as by hydrolysing a silane's remaining ligands. So these numbers don't say whether a real film grows. No barrier in a layer has been checked against a measurement. Forty cases on layers were searched again, from another seed and with twice the effort. In r²SCAN+rVV10, 76 bound states moved by 0.06 eV on average (5% of the binding), and three were lower by 0.2 to 0.9 eV. 126 reactions' tops moved by 0.15 eV (13% of their mean distance from the gas's level): 12 were lower by 0.2 to 1.3 eV, and 14 higher by 0.2 to 1.0. So the fastest rate at 250 °C moved over a hundredfold on 17 of 75 faces. Both searches share their potentials and their rules for sites, and can miss the same path. These are calculated steps on ideal slabs, and no forecast of whether or where a film grows, even where the methods agree. A rule that we built on such steps called 22 of 50 published cases of selective deposition rightly (44%), where always saying “no selectivity” gets 25."], "members": [{"member": "BuSH [butanethiol]", "note": "WOCl₄ → WOCl₃* + Cl*. Its top is a constrained structure, and no saddle. Somewhere on its path inhibitors have moved across the face, with no barrier calculated for that.", "r²SCAN+rVV10": 1.92, "rev-vdW-DF2": 2.67, "optB88-vdW": 2.59}, {"member": "aniline", "note": "WOCl₄ → WOCl₃* + Cl*. Its top is a constrained structure, and no saddle.", "r²SCAN+rVV10": -1.59, "rev-vdW-DF2": -1.22, "optB88-vdW": -1.38}], "agreement": {"margin": 0.1, "all methods": {"on_each_member's_sign": {"agree": 2, "disagree": 0}, "on_each_pair's_order": {"agree": 1, "disagree": 0}}, "rev-vdW-DF2 against r²SCAN+rVV10": {"on_each_member's_sign": {"agree": 2, "disagree": 0}, "on_each_pair's_order": {"agree": 1, "disagree": 0}, "mean_difference": 0.56, "mean_absolute_difference_as_percent_of_the_mean_size": 31.9, "mean_absolute_difference_in_changes_between_members_as_percent_of_their_mean_size": 10.8}, "optB88-vdW against r²SCAN+rVV10": {"on_each_member's_sign": {"agree": 2, "disagree": 0}, "on_each_pair's_order": {"agree": 1, "disagree": 0}, "mean_difference": 0.44, "mean_absolute_difference_as_percent_of_the_mean_size": 25.1, "mean_absolute_difference_in_changes_between_members_as_percent_of_their_mean_size": 13.1}}}, {"quantity": "the whole precursor's adsorption energy on the layer with one molecule missing, in eV", "methods_and_checks": ["Plane-wave PAW DFT on slabs in the DFT code. Learned potentials proposed the structures, r²SCAN+rVV10 converged them, and any other method is a single point on those. Energies have no zero-point terms. Each member has the fastest of its searched reactions, by transition-state theory at 250 °C and 10 Pa, so the sort can change along the series. A product can fall back until its by-product leaves, or until a further step uses it up, which is assumed to take a second. An H atom that splits off an arriving molecule on a metal is assumed not to return. The layer is one packing in a small periodic cell, on an ideal slab, and a missing molecule repeats in every cell. A real layer has a range of gaps, and boundaries and dirt, and can spread aside to make room. A co-reactant can also change it, as by hydrolysing a silane's remaining ligands. So these numbers don't say whether a real film grows. No barrier in a layer has been checked against a measurement. Forty cases on layers were searched again, from another seed and with twice the effort. In r²SCAN+rVV10, 76 bound states moved by 0.06 eV on average (5% of the binding), and three were lower by 0.2 to 0.9 eV. 126 reactions' tops moved by 0.15 eV (13% of their mean distance from the gas's level): 12 were lower by 0.2 to 1.3 eV, and 14 higher by 0.2 to 1.0. So the fastest rate at 250 °C moved over a hundredfold on 17 of 75 faces. Both searches share their potentials and their rules for sites, and can miss the same path. These are calculated steps on ideal slabs, and no forecast of whether or where a film grows, even where the methods agree. A rule that we built on such steps called 22 of 50 published cases of selective deposition rightly (44%), where always saying “no selectivity” gets 25."], "members": [{"member": "BuSH [butanethiol]", "note": "It binds more strongly beyond a barrier to its entry. It's held by a transfer of charge, with no bond, and so this depends on its coverage.", "r²SCAN+rVV10": -1.77, "rev-vdW-DF2": -1.46, "optB88-vdW": -1.75}, {"member": "SiMe₃(NMe₂) [(dimethylamino)trimethylsilane]", "r²SCAN+rVV10": -4.8, "rev-vdW-DF2": -4.17, "optB88-vdW": -4.18}, {"member": "aniline", "r²SCAN+rVV10": -5.06, "rev-vdW-DF2": -4.47, "optB88-vdW": -4.48}], "agreement": {"margin": 0.1, "all methods": {"on_each_member's_sign": {"agree": 3, "disagree": 0}, "on_each_pair's_order": {"agree": 3, "disagree": 0}}, "rev-vdW-DF2 against r²SCAN+rVV10": {"on_each_member's_sign": {"agree": 3, "disagree": 0}, "on_each_pair's_order": {"agree": 3, "disagree": 0}, "mean_difference": 0.51, "mean_absolute_difference_as_percent_of_the_mean_size": 13.2, "mean_absolute_difference_in_changes_between_members_as_percent_of_their_mean_size": 9.7}, "optB88-vdW against r²SCAN+rVV10": {"on_each_member's_sign": {"agree": 3, "disagree": 0}, "on_each_pair's_order": {"agree": 3, "disagree": 0}, "mean_difference": 0.407, "mean_absolute_difference_as_percent_of_the_mean_size": 10.5, "mean_absolute_difference_in_changes_between_members_as_percent_of_their_mean_size": 18.2}}}]}